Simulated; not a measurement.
{"reaction": "Ru(cymene) + HCl → RuH(cymene)Cl", "what": "Oxidative addition in the gas: the metal inserts into the Cl–H bond of HCl.", "abbreviations": {"cymene": "p-cymene, C10H14"}, "about": "One reaction of two uncharged molecules in the gas. The first is a precursor for atomic layer or chemical vapour deposition, a fragment of one or the product of its earlier exchanges, and the other a co-reactant, etchant, by-product or radical that it may meet. Such reactions run where doses overlap, and are only analogues of those on a surface. The reaction was listed by rule, so the same pair may react faster in another way, and its molecules may never have been made. Each is taken as a monomer, though some, such as BH3 and many of Al's, dimerise. Formulas show which atoms are joined, and no multiple bonds.", "method": {"program": "PySCF 2.15.1, in Gaussian basis sets with density fitting. Elements beyond Kr have scalar-relativistic core potentials, and lighter ones no relativity.", "search": "The learned potential OrbMol-v2 searched each molecule's shapes, conformers and spins. It sought the path from random guesses with the bonds half made, and by drawing the free molecules together, and followed each saddle down on both sides. Isomers of one complex are taken to interconvert freely.", "structures": "The lowest few forms of each molecule and the lowest path's saddles were relaxed in ωB97X-D3(BJ), in def2-TZVP with def2-SVP on C and H. So were that path's intermediates, and the reactants' complex and the deepest one where the potential binds them by over 34 kJ/mol, in one whole spin. That functional also gave the harmonic vibrations (by finite differences), the dipoles, the Mayer bond orders and the Hirshfeld charges, whose free atoms are spherical, spin-restricted Hartree–Fock ones. A structure that is marked as repeated is ωB97X-V's instead, as are its vibrations.", "energies": "Single points on those structures in def2-TZVPD, with no counterpoise correction. ωB97M-V is the main method, and each molecule has the spin that is lowest in it. Open shells are unrestricted, and so is a singlet saddle, pair's complex or molecule with a partly filled d shell, where ωB97X-D3(BJ) finds that lower. Those states were tested for stability only in that functional, from which the others start. The d⁰ molecules of Cr, Ru and Os were tested too, unless a doubt says otherwise, but are taken as open shells only where all four functionals prefer that by 8 kJ/mol or more, since exact exchange favours it. Other singlet molecules are restricted and untested. r²SCAN has no exact exchange, and usually puts barriers too low. Spin–orbit coupling is left out, but for the levels of free O, OH and halogen atoms, which are from separate first-order PBE0 runs in our DFT code.", "thermal_terms": "Ideal gases at 1 bar, of rigid rotors with unscaled harmonic vibrations, each in one conformer. The entropy of modes under about 100 cm⁻¹ is damped by Grimme's formula. All the methods share these terms.", "rates": "Transition-state theory from the free reactants over each saddle, with Eckart's tunnelling. That is in series with their meeting, as hard spheres 5 Å across, and with the products' parting, by detailed balance with such a meeting (or for a single product, with its falling apart at kT/h). They're forward rates, in the limit of high pressure, with any complex in a steady state. An error of 10 kJ/mol changes one eightfold at 300 °C. The shared entropies' error can be tenfold too, and isn't in the spread."}, "known_errors": ["Against measurements on small molecules, ωB97M-V missed three of our five marks. Its reaction enthalpies are off by 7 kJ/mol on average (8%) in 27 cases with no transition metal, which passed, and by 20 (24%) in 14 with one, which missed. Its 16 rates of abstraction are off threefold on average, which passed. Its 12 other rates are off twentyfold, and their changes between like cases by 106%, which missed. The worst are its only two of transition metals: Ti(NMe2)4 with NH3 is ten million times too slow, for no known reason, and Fe(CO)4 with H2, which changes spin, 20,000 times too fast. Its 20 activation energies are off by 7 kJ/mol (42%), which missed. In that order CCSD(T), which lacks that Ti case, is off by 6%, 16%, elevenfold, eightfold and 21%. Four more cases have no calculated rate. Nearly all the rates are of silanes and germanes, and none is of Mo, W, Ru, Rh or Ir, nor of an exchange between centres, a silylation, an addition to an oxo or a transfer of O.", "In 47 random cases with a rate, most of them small, a separate search from other random starts gave one over ten times higher in 1 (2%), by 300,000 times, and over ten times lower in 2.", "DFT refines only the potential's lowest saddle for a stage, unless that fails. "], "molecules": {"Ru(cymene)": {"repeated": "So it was repeated in ωB97X-V, which gave any structure and vibrations here. ", "spin": "triplet", "other_spins_over_it_kJ_mol": {"singlet, as one determinant that mixes spins (⟨S²⟩ is 1.01 in ωB97M-V), so the pure spin's gap can be twice this": {"ωB97M-V": 33.0, "PW6B95-D3(BJ)": 28.9, "PBE0-D3(BJ)": 31.7, "r²SCAN-D4": 36.2}}, "charges_e": ["Ru +0.19"], "dipole_D": 0.45, "symmetry_number": 1}, "HCl": {"spin": "singlet", "reacting_bonds": ["Cl–H 1.28 Å, order 0.99"], "charges_e": ["Cl -0.13"], "dipole_D": 1.26, "symmetry_number": 1}, "RuH(cymene)Cl": {"spin": "singlet", "reacting_bonds": ["Ru–Cl 2.28 Å, order 0.88", "Ru–H 1.60 Å, order 0.93"], "charges_e": ["Ru +0.31"], "dipole_D": 6.47, "symmetry_number": 1}}, "the_parted_bond_in_the_product": "Cl–H 2.75 Å, order 0.00", "reaction_enthalpy_at_298_K_kJ_mol": {"ωB97M-V": -238.5, "PW6B95-D3(BJ)": -240.4, "PBE0-D3(BJ)": -242.5, "r²SCAN-D4": -271.7, "range": "33.2 kJ/mol, 13% of their mean size", "signs": "agree"}, "of_which_zero_point_kJ_mol": 13.6, "reaction_entropy_at_298_K_J_mol_K": -160.1, "ωB97M-V_reaction_free_energy_at_1_bar_kJ_mol": {"100 °C": -178.3, "200 °C": -161.6, "300 °C": -144.8, "400 °C": -127.9}, "paths": [{"whole_spin": "singlet", "tries": 88, "path": "The lowest found. A lower one may exist.", "stages": [{"no_barrier": "On the potential the free reactants can fall together into the product with no barrier. ωB97X-D3(BJ) single points at 23 places on that approach, from +78 to -253 kJ/mol over those molecules in their lowest spins, show none over 4 kJ/mol, though one between two of them wouldn't show, and that functional and basis tend to bind more than ωB97M-V does."}]}, {"whole_spin": "triplet", "tries": 88, "path": "The lowest found. A lower one may exist.", "stages": [{"no_barrier": "On the potential the free reactants can fall together into the product with no barrier. ωB97X-D3(BJ) single points at 23 places on that approach, from +2 to -193 kJ/mol over those molecules in their lowest spins, show none over 4 kJ/mol, though one between two of them wouldn't show, and that functional and basis tend to bind more than ωB97M-V does."}], "lowest_complexes_found": [{"what": "the reactants' complex", "enthalpy_over_the_free_reactants_at_298_K_kJ_mol": {"ωB97M-V": -45.9, "PW6B95-D3(BJ)": -44.6, "PBE0-D3(BJ)": -50.1, "r²SCAN-D4": -61.7, "range": "17.1 kJ/mol, 34% of their mean size", "signs": "agree"}, "entropy_at_298_K_J_mol_K": -124.9, "parting": ["Cl–H 1.29 Å, order 0.94"], "forming": ["Ru–Cl 2.47 Å, order 0.37", "Ru–H 3.12 Å, order 0.00"], "charge_on_the_first_reactants_atoms_e": -0.14, "spin_on_them": 1.92}]}], "rates": {"whole_spin": "singlet", "no_saddle": "The methods enter only by the reaction's free energy, so their agreement says nothing of the rate's error.", "°C": [100, 200, 300, 400], "log10_rate_constant_cm3_per_molecule_and_s": {"hard spheres": [-9.4, -9.4, -9.3, -9.3]}, "ωB97M-V_log10_chance_per_collision": [0.0, 0.0, 0.0, 0.0], "ωB97M-V_limited_at_300_°C_by": "the reactants' meeting, so this is only a ceiling, and the need to line up can make the real rate far lower"}, "doubts": ["A single product has to lose its energy in collisions, so at a reactor's low pressure the rate can be far lower, or the product may fall apart in another way.", "Some of these results are doubtful; see the notes after them."], "notes_on_the_results": {"doubts": ["The rate is the singlet path's, which the reactants in their lowest spins can reach only by a change of spin. That crossing wasn't calculated, and can make it far slower."]}, "run_times": ["search over shapes, conformers and spins, with the learned potential OrbMol-v2, 2 runs (25 to 27 atoms): 147 to 196 s each on 16 vCPUs (AMD EPYC).", "ωB97X-D3(BJ) relaxations and vibrations, and single points in four functionals, in PySCF, 2 runs (25 to 27 atoms): 4,932 to 4,987 s each on 16 vCPUs (AMD EPYC).", "search over shapes, conformers and spins, with the learned potential OrbMol-v2 (2 atoms): 10 s on 4 vCPUs (AMD EPYC).", "ωB97X-D3(BJ) relaxations and vibrations, and single points in four functionals, in PySCF (2 atoms): 8 s on 4 vCPUs (AMD EPYC).", "search for a reaction's path, with the learned potential OrbMol-v2, 2 runs (27 atoms): 381 to 707 s each on 16 vCPUs (AMD EPYC, Intel Xeon).", "ωB97X-D3(BJ) single points along a path, in PySCF, 2 runs (27 atoms): 2,628 to 2,939 s each on 8 vCPUs (AMD EPYC, Intel Xeon).", "ωB97X-D3(BJ) relaxation of a complex, its vibrations, and single points in four functionals, in PySCF (27 atoms): 7,498 s on 8 vCPUs (AMD EPYC).", "ωB97X-V relaxations and vibrations, and single points in four functionals, in PySCF (25 atoms): 3,333 s on 32 vCPUs (Intel Xeon)."]}